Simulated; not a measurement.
{"material": "LuSi", "structure_type": "CrB type", "space_group": "Cmcm (63)", "method": "Plane-wave PAW DFT, on a perfect, fully ordered crystal. r²SCAN, PBEsol and RPBE each relaxed it at 0 K within its space group, and searched its primitive cell for a lower electronic or magnetic state. Each keeps its own lattice. The main method is r²SCAN, whose lattice and moments any further method takes, with no such search. Spin–orbit coupling is left out unless it's named. The values are thermal means at 295 K over the interpolated bands' Fermi surface, of both spins. ρλ is the resistivity times the mean free path if every state has the same path, and at equal specularity and reflection a lower one usually means that walls and grain boundaries cost less. Its mean is that of the mean conductivity. The ballistic conductance is per area of the named plane. Sheets are counted in the double-zone scheme where the space group sticks bands together. A separate HSE06 run did search for a lower state, and the doubts give its result. These values have no lab check of their own.", "conventional_cell_by_method": {"r²SCAN": {"a_A": 4.1351, "b_A": 10.2317, "c_A": 3.7484}, "PBEsol": {"a_A": 4.096, "b_A": 10.1574, "c_A": 3.7213}, "RPBE": {"a_A": 4.1887, "b_A": 10.3639, "c_A": 3.7868}}, "primitive_cell_in_r²SCAN": {"vectors_A": [[2.0676, -5.1158, 0.0], [2.0676, 5.1158, 0.0], [0.0, 0.0, 3.7484]], "fractional_sites": [["Lu", 0.8596, 0.1404, 0.75], ["Lu", 0.1404, 0.8596, 0.25], ["Si", 0.5787, 0.4213, 0.75], ["Si", 0.4213, 0.5787, 0.25]]}, "by_method": {"r²SCAN": {"rho_lambda_1e-16_ohm_m2": {"along a": 46.6, "along b": 31.3, "along c": 7.46, "mean": 16.0}, "ballistic_conductance_1e15_S_m2": {"(001)": 0.765, "(100)": 0.227, "(010)": 0.303, "(110)": 0.244, "(101)": 0.589, "(011)": 0.723, "(111)": 0.572, "mean over all planes": 0.469}, "area_of_both_spins_per_A2": 19.1, "mean_speed_1e5_m_s": 5.91, "states_per_eV_and_atom": 0.416}, "PBEsol": {"rho_lambda_1e-16_ohm_m2": {"along a": 44.0, "along b": 29.5, "along c": 7.31, "mean": 15.5}, "ballistic_conductance_1e15_S_m2": {"(001)": 0.784, "(100)": 0.238, "(010)": 0.316, "(110)": 0.254, "(101)": 0.605, "(011)": 0.741, "(111)": 0.587, "mean over all planes": 0.484}, "area_of_both_spins_per_A2": 19.7, "mean_speed_1e5_m_s": 5.51, "states_per_eV_and_atom": 0.451}, "RPBE": {"rho_lambda_1e-16_ohm_m2": {"along a": 45.2, "along b": 31.2, "along c": 7.62, "mean": 16.2}, "ballistic_conductance_1e15_S_m2": {"(001)": 0.751, "(100)": 0.23, "(010)": 0.3, "(110)": 0.244, "(101)": 0.581, "(011)": 0.71, "(111)": 0.564, "mean over all planes": 0.463}, "area_of_both_spins_per_A2": 18.9, "mean_speed_1e5_m_s": 5.46, "states_per_eV_and_atom": 0.463}, "r²SCAN with spin–orbit coupling": {"rho_lambda_1e-16_ohm_m2": {"along a": 45.7, "along b": 31.2, "along c": 7.48, "mean": 16.0}, "ballistic_conductance_1e15_S_m2": {"(001)": 0.764, "(100)": 0.229, "(010)": 0.303, "(110)": 0.246, "(101)": 0.59, "(011)": 0.722, "(111)": 0.572, "mean over all planes": 0.469}, "area_of_both_spins_per_A2": 19.1, "mean_speed_1e5_m_s": 5.88, "states_per_eV_and_atom": 0.42}, "LAK": {"rho_lambda_1e-16_ohm_m2": {"along a": 45.6, "along b": 31.4, "along c": 7.47, "mean": 16.0}, "ballistic_conductance_1e15_S_m2": {"(001)": 0.765, "(100)": 0.231, "(010)": 0.304, "(110)": 0.247, "(101)": 0.59, "(011)": 0.723, "(111)": 0.572, "mean over all planes": 0.469}, "area_of_both_spins_per_A2": 19.1, "mean_speed_1e5_m_s": 6.18, "states_per_eV_and_atom": 0.398}, "TASK": {"rho_lambda_1e-16_ohm_m2": {"along a": 50.1, "along b": 32.9, "along c": 7.5, "mean": 16.3}, "ballistic_conductance_1e15_S_m2": {"(001)": 0.758, "(100)": 0.217, "(010)": 0.293, "(110)": 0.234, "(101)": 0.582, "(011)": 0.716, "(111)": 0.564, "mean over all planes": 0.46}, "area_of_both_spins_per_A2": 18.7, "mean_speed_1e5_m_s": 6.54, "states_per_eV_and_atom": 0.368}, "HSE06": {"rho_lambda_1e-16_ohm_m2": {"along a": 46.2, "along b": 31.7, "along c": 7.46, "mean": 16.0}, "ballistic_conductance_1e15_S_m2": {"(001)": 0.765, "(100)": 0.229, "(010)": 0.301, "(110)": 0.244, "(101)": 0.59, "(011)": 0.723, "(111)": 0.571, "mean over all planes": 0.468}, "area_of_both_spins_per_A2": 19.1, "mean_speed_1e5_m_s": 6.74, "states_per_eV_and_atom": 0.363}}, "mean_rho_lambda": {"range_across_methods_as_percent_of_their_mean": 5.1, "over_copper's_in_the_same_functional": {"r²SCAN": 2.44, "PBEsol": 2.38, "RPBE": 2.34, "r²SCAN with spin–orbit coupling": 2.43, "LAK": 2.43, "TASK": 2.48, "HSE06": 2.44}}, "sheets_in_r²SCAN_at_0_K_with_at_least_1_percent_of_the_area": [{"copies": 1, "form": "open", "percent_of_the_area": 51.0, "mean_speed_1e5_m_s": 6.24}, {"copies": 2, "form": "open", "percent_of_the_area": 49.0, "mean_speed_1e5_m_s": 5.56}], "percent_of_the_projected_states_within_0.1_eV_of_the_Fermi_level_in_r²SCAN": {"Lu s": 2, "Lu p": 2, "Lu d": 75, "Si s": 1, "Si p": 18, "Si d": 2}, "notes_on_the_results": {"doubts": ["In HSE06 the program warned of a possible lower state, with a gap or unpaired spins, though true metals can get that warning too. A search of the primitive cell found none."]}, "run_times": ["r²SCAN relaxation of the crystal, with a search for lower electronic states, in the DFT code (4 atoms): 104 s on 16 vCPUs (AMD EPYC).", "PBEsol relaxation of the crystal, with a search for lower electronic states, in the DFT code (4 atoms): 61 s on 32 vCPUs (AMD EPYC).", "RPBE relaxation of the crystal, with a search for lower electronic states, in the DFT code (4 atoms): 69 s on 32 vCPUs (AMD EPYC).", "r²SCAN Fermi surface, in the DFT code (4 atoms): 22 s on 16 vCPUs (AMD EPYC).", "PBEsol Fermi surface, in the DFT code (4 atoms): 18 s on 16 vCPUs (AMD EPYC).", "RPBE Fermi surface, in the DFT code (4 atoms): 10 s on 16 vCPUs (AMD EPYC).", "r²SCAN with spin–orbit coupling Fermi surface, in the DFT code (4 atoms): 43 s on 16 vCPUs (AMD EPYC).", "LAK Fermi surface, in the DFT code (4 atoms): 20 s on 16 vCPUs (AMD EPYC).", "TASK Fermi surface, in the DFT code (4 atoms): 17 s on 16 vCPUs (AMD EPYC).", "HSE06 Fermi surface, in the DFT code (4 atoms): 39 s on 16 vCPUs (AMD EPYC).", "HSE06 Fermi surface after a search for lower electronic states, in the DFT code (4 atoms): 88 s on 16 vCPUs (AMD EPYC)."]}